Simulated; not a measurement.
{"material": "Fm-3m Li₃Sb(111) on P4₁2₁2 TeO₂(100)", "family": "junctions of semiconductors and insulators", "design": {"substrate": "TeO2", "film": "Li3Sb", "fit": 1}, "method": "One abrupt interface between two stoichiometric slabs in vacuum, at 0 K, with the film strained to the substrate. Each crystal was relaxed beforehand in r²SCAN+rVV10 in VASP. The learned potential PET-MAD ranked its faces and endings, and with D3 chose the arrangement, and but for a ferromagnet set the film's thinning and inner displacements and each slab's far face, which DFT holds as they are. r²SCAN+rVV10 in our DFT code (PAW, 480 eV, dipole correction) relaxed up to 6 Å on each side of the interface, and the same atoms of each slab alone, for up to three pairs of endings. The values are those of the pair with the highest work of separation less what its two cuts cost in the potential. Band edges are those of the unstrained bulk crystals in HSE06, plus any spin–orbit shift from r²SCAN in VASP, lined up by the atoms' potentials in each slab's middle, and followed to the interface along any field there.", "check_against_measurements": {"summary": "The valence offsets were compared with published measurements on 103 pairs, whatever face was measured, and the conduction offsets on 40, many of them derived from measured gaps. They were 0.91 and 0.93 eV off (root mean square). Half of the valence offsets were within 0.38 eV, but 19 missed by over 1 eV, and the worst by 3.9 eV. Sorted afterwards, those with a face that is said to be made neutral by a partly filled plane, or with a warning of a field, did no better than predicting no change, and those with a gap of over 6 eV were about 1.2 eV off. The work and the dipole are unchecked. About a fifth of the library was added after this comparison: most of its magnets, ordered alloys and semimetals, every crystal of over 24 atoms, and those with Pr, Nd or a noble gas.", "properties": {"valence offset": {"bar": "missed, with a mean error in a change of 0.92 eV, against a bar of 0.35 and 1.76 for predicting no change", "least_change_taken_as_resolved": "0.95 eV"}, "conduction offset": {"bar": "missed, with a mean error in a change of 0.70 eV, against a bar of 0.35 and 1.42 for predicting no change", "least_change_taken_as_resolved": "0.95 eV"}}}, "known_limit": "An outer plane is only partly filled on TeO₂(100) (which keeps Te of a plane of Te₂). Such a face's bare levels may be far from a real surface's, and so may the line-up where the crystals hardly bond. The comparison with measurements didn't count these among its partly filled polar planes. Our DFT code often warns that a k-mesh, which is shifted off Γ, lacks the crystal's symmetry. For 107 bulk crystals with that warning, the HSE06 gaps were within 0.1 eV of VASP's. Its effect on the slabs is untested.", "warnings": ["Li₃Sb's bare levels, and so the dipole, are those of its partly filled plane, and may be far from a real surface's.", "Nothing tests whether the two crystals would react, or whether this interface could be grown. Other faces, endings or oxygen contents can give very different values."], "caution": "Some of these results are doubtful; see the notes after them.", "substrate": {"formula": "TeO2", "space_group": "P4_12_12", "lattice_lengths_A": [4.776, 4.776, 7.6], "face": "(100)", "cells_in_the_ending": 1, "outer_planes_before_relaxing": "Te, O at 0.5 Å, O₂ at 1.1 Å, O at 1.6 Å", "hse06_gap_eV": 4.13, "spin_orbit_coupling_included": true, "bare_ionisation_energy_eV": 6.53, "bare_electron_affinity_eV": 2.41}, "film": {"formula": "Li3Sb", "space_group": "Fm-3m", "lattice_lengths_A": [6.526, 6.526, 6.526], "face": "(111)", "cells_in_the_ending": 2, "outer_planes_before_relaxing": "Li, Li₂ at 0.9 Å, Sb₂ at 1.9 Å, Li₂ at 2.8 Å", "hse06_gap_eV": 1.03, "spin_orbit_coupling_included": true, "bare_ionisation_energy_eV": 3.1, "bare_electron_affinity_eV": 2.07}, "fit": "2 cells of Li₃Sb(111) on 1 of TeO₂(100), with [1-10] along [010], in 36.3 Å² and 96 atoms; the film is strained by +3.5% and −4.9% in the plane and +0.2% along its normal", "values": {"valence_offset_eV": 3.22, "conduction_offset_eV": 0.12, "work_of_separation_J_per_m2": 1.67, "shortest_distance_across_A": 1.84, "interface_dipole_eV": -0.21, "alignment": "between types I and II, as the two conduction edges are nearly level"}, "standard_errors": {}, "definitions": {"valence_offset_eV": "The film's valence edge less the substrate's.", "conduction_offset_eV": "The film's conduction edge less the substrate's.", "work_of_separation_J_per_m2": "The energy to part the interface into two relaxed slabs, with the film still strained.", "shortest_distance_across_A": "The shortest distance between an atom of the substrate and one of the film.", "interface_dipole_eV": "How far joining raises the film's levels against the substrate's, from where a common vacuum level puts them."}, "search": ["the learned potential PET-MAD, with D3's dispersion, relaxed 32 placings, and has a work of separation of 1.93 J/m² for this one", "TeO₂ ends, before relaxing and in one cell of its face, in Te, O at 0.5 Å, O₂ at 1.1 Å, O at 1.6 Å", "Li₃Sb(111) is made neutral by a partly filled outer plane, and ends, before relaxing and in 2 cells of its face, in Li, Li₂ at 0.9 Å, Sb₂ at 1.9 Å, Li₂ at 2.8 Å"], "other_endings": [], "bonding": "shortest distance across 1.84 Å (Li–O, the film's atom first); contacts within 1.17 times their covalent radii and 0.7 Å of both atoms' shortest: Li–O 16.5 per nm² at 1.84–2.07 Å, Sb–Te 2.8 per nm² at 2.78 Å", "structure": {"cell_A": [[4.776, 0.0, 0.0], [0.0, 7.6, 0.0], [0.0, 0.0, 56.0]], "symbols": "Te O O O O Te Te O O O O Te Te O O O O Te Te O O O O Te Te O O O O Te Te O O O O Te Te O O O O Te Te O O O O Te Li Li Li Sb Sb Li Li Li Li Li Li Sb Sb Li Li Li Li Li Li Sb Sb Li Li Li Li Li Li Sb Sb Li Li Li Li Li Li Sb Sb Li Li Li Li Li Li Sb Sb Li Li Li", "substrate_atoms": 48, "positions_from_the_learned_potential_A": [[4.68, 7.51, 7.36], [3.18, 6.4, 7.53], [1.65, 4.14, 8.33], [4.06, 1.51, 8.1], [0.88, 6.99, 8.92], [2.24, 5.55, 9.31], [2.48, 2.03, 9.57], [3.62, 3.41, 10.15], [0.72, 5.25, 10.75], [3.12, 0.58, 10.66], [1.24, 2.41, 11.21], [0.12, 3.82, 11.82], [4.64, 0.01, 11.98], [3.52, 6.19, 12.53], [1.73, 4.29, 13.08], [4.12, 1.41, 13.15], [1.16, 7.11, 13.65], [2.28, 5.7, 14.2], [2.5, 1.9, 14.42], [3.62, 3.31, 14.97], [0.66, 5.21, 15.47], [3.04, 0.49, 15.54], [1.23, 2.39, 16.04], [0.11, 3.8, 16.59], [4.67, 0.0, 16.81], [3.54, 6.19, 17.35], [1.73, 4.29, 17.85], [4.12, 1.41, 17.93], [1.16, 7.11, 18.43], [2.28, 5.7, 18.98], [2.5, 1.9, 19.19], [3.62, 3.31, 19.74], [0.66, 5.21, 20.24], [3.04, 0.49, 20.32], [1.25, 2.41, 20.88], [0.06, 3.8, 21.36], [4.6, 7.55, 21.63], [3.31, 6.26, 22.13], [1.5, 4.34, 22.83], [4.14, 1.46, 22.7], [0.87, 7.0, 23.51], [2.24, 5.69, 23.91], [2.47, 1.97, 23.85], [3.48, 3.45, 24.46], [1.08, 5.11, 25.65], [3.07, 0.66, 25.07], [1.03, 2.12, 25.58], [0.1, 3.59, 26.43], [3.83, 3.94, 48.64], [3.82, 6.69, 48.17], [1.44, 2.47, 48.15], [3.83, 1.56, 47.16], [1.44, 5.19, 47.53], [3.82, 4.16, 46.19], [1.44, 0.17, 46.57], [3.84, 6.88, 45.25], [1.44, 2.79, 45.47], [3.82, 1.76, 44.39], [1.44, 5.48, 44.53], [3.82, 4.31, 43.51], [1.43, 0.51, 43.51], [3.82, 6.84, 42.56], [1.43, 3.04, 42.56], [3.82, 1.78, 41.62], [1.43, 5.58, 41.62], [3.82, 4.31, 40.68], [1.43, 0.51, 40.68], [3.82, 6.84, 39.73], [1.43, 3.04, 39.73], [3.82, 1.78, 38.79], [1.43, 5.58, 38.79], [3.82, 4.31, 37.84], [1.43, 0.51, 37.84], [3.82, 6.84, 36.9], [1.43, 3.04, 36.9], [3.82, 1.78, 35.96], [1.43, 5.58, 35.96], [3.82, 4.31, 35.01], [1.43, 0.51, 35.01], [3.82, 6.84, 34.07], [1.43, 3.04, 34.07], [3.82, 1.78, 33.13], [1.43, 5.58, 33.13], [3.79, 4.39, 32.25], [1.46, 0.57, 32.28], [3.92, 7.04, 31.25], [1.41, 3.16, 31.41], [4.04, 2.03, 29.82], [1.65, 5.89, 30.2], [4.04, 4.7, 29.43], [1.6, 0.73, 29.41], [4.02, 7.18, 28.47], [1.67, 3.4, 28.76], [2.41, 1.25, 26.73], [1.71, 5.92, 27.32], [0.11, 0.38, 25.07]], "relaxed_positions_A": [[4.68, 7.51, 7.36], [3.18, 6.4, 7.53], [1.65, 4.14, 8.33], [4.06, 1.51, 8.1], [0.88, 6.99, 8.92], [2.24, 5.55, 9.31], [2.48, 2.03, 9.57], [3.62, 3.41, 10.15], [0.72, 5.25, 10.75], [3.12, 0.58, 10.66], [1.24, 2.41, 11.21], [0.12, 3.82, 11.82], [4.64, 0.01, 11.98], [3.52, 6.19, 12.53], [1.73, 4.29, 13.08], [4.12, 1.41, 13.15], [1.16, 7.11, 13.65], [2.28, 5.7, 14.2], [2.5, 1.9, 14.42], [3.62, 3.31, 14.97], [0.66, 5.21, 15.47], [3.04, 0.49, 15.54], [1.23, 2.39, 16.04], [0.11, 3.8, 16.59], [4.67, 0.0, 16.81], [3.54, 6.19, 17.35], [1.73, 4.29, 17.85], [4.12, 1.41, 17.93], [1.16, 7.11, 18.43], [2.28, 5.7, 18.98], [2.5, 1.9, 19.19], [3.62, 3.31, 19.74], [0.66, 5.21, 20.24], [3.04, 0.49, 20.32], [1.26, 2.43, 20.85], [0.06, 3.8, 21.36], [4.6, 7.54, 21.67], [3.34, 6.24, 22.13], [1.48, 4.36, 22.8], [4.12, 1.46, 22.69], [0.88, 7.0, 23.51], [2.24, 5.67, 23.91], [2.46, 1.99, 23.86], [3.44, 3.49, 24.39], [1.13, 5.13, 25.62], [3.07, 0.7, 25.08], [1.03, 2.16, 25.55], [0.14, 3.64, 26.46], [3.88, 3.94, 48.68], [3.88, 6.7, 48.21], [1.5, 2.47, 48.19], [3.88, 1.56, 47.2], [1.49, 5.19, 47.58], [3.88, 4.17, 46.23], [1.5, 0.17, 46.61], [3.9, 6.88, 45.29], [1.5, 2.79, 45.51], [3.88, 1.77, 44.43], [1.5, 5.48, 44.57], [3.87, 4.31, 43.55], [1.49, 0.51, 43.55], [3.87, 6.85, 42.61], [1.49, 3.05, 42.61], [3.87, 1.78, 41.66], [1.49, 5.58, 41.66], [3.87, 4.31, 40.72], [1.49, 0.51, 40.72], [3.87, 6.85, 39.77], [1.49, 3.05, 39.77], [3.87, 1.78, 38.83], [1.49, 5.58, 38.83], [3.87, 4.31, 37.89], [1.49, 0.51, 37.89], [3.87, 6.85, 36.94], [1.49, 3.05, 36.94], [3.87, 1.78, 36.0], [1.49, 5.58, 36.0], [3.87, 4.31, 35.06], [1.49, 0.51, 35.06], [3.87, 6.85, 34.11], [1.49, 3.05, 34.11], [3.87, 1.78, 33.17], [1.49, 5.58, 33.17], [3.85, 4.39, 32.22], [1.52, 0.57, 32.24], [3.96, 7.02, 31.26], [1.46, 3.14, 31.44], [4.09, 1.98, 30.01], [1.64, 5.81, 30.35], [4.06, 4.69, 29.44], [1.64, 0.66, 29.39], [4.08, 7.16, 28.39], [1.72, 3.36, 28.74], [2.41, 1.27, 26.74], [1.76, 5.94, 27.33], [0.1, 0.36, 25.13]], "largest_force_eV_per_A": 0.063}, "notes_on_the_results": {"warnings": ["The interface has rearranged, moving an atom of Li in Li₃Sb by 2.0 Å. The work includes that, and another search could end elsewhere."]}, "run_times": ["structure search with the learned potential PET-MAD and D3 (96 atoms): 283 s on 16 vCPUs (AMD EPYC).", "r²SCAN+rVV10 potentials and edges of a bulk crystal in our DFT code, 2 runs (4 to 12 atoms): 5 to 6 s each on 16 vCPUs (AMD EPYC).", "HSE06 band edges of a bulk crystal in our DFT code, 2 runs (4 to 12 atoms): 6 to 10 s each on 16 vCPUs (AMD EPYC).", "r²SCAN+rVV10 relaxation of a slab in our DFT code, 3 runs (48 to 96 atoms): 23 to 417 s each on 16 vCPUs (AMD EPYC).", "r²SCAN+rVV10 single point of a slab in our DFT code, 3 runs (48 to 96 atoms): 22 to 203 s each on 16 vCPUs (AMD EPYC, Intel Xeon)."]}